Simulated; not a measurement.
{"material": "P-3m1 La₂O₃(0001) on P-3m1 AgBiS₂(0001)", "family": "junctions of semiconductors and insulators", "design": {"substrate": "AgBiS2", "film": "La2O3", "fit": 1}, "method": "Our DFT code. r²SCAN+rVV10 with PAW at 480 eV and a dipole correction, on two stoichiometric slabs that meet at one interface, in vacuum. A metal's slab is about 12 Å thick, and another's about 18 to 22 Å, or less in the densest crystals. The learned potential PET-MAD, with D3, thins the strained film, relaxes each slab's far face, and searches the placings of a few stored endings. It moves a magnetic metal, and some other magnets, only as a whole, and those thin as a usual metal does. For up to three pairs of endings, DFT then relaxes up to 6 Å on each side of the interface, with the rest of the film rigid, and the same atoms of each slab alone. The values are those of the pair with the highest work of separation less the cost of its two cuts, which is the potential's less what the bare slabs gain in DFT. Band edges are the unstrained bulk crystals' in HSE06, plus spin–orbit shifts from r²SCAN in VASP where an element is as heavy as Cu (in a magnet, only with Se, Br, Te or I). They are lined up by the atoms' potentials in each slab's middle, and followed to the interface along any field there. Where a metal's carriers enter r²SCAN's own bands, they are read just behind the relaxed atoms. The crystals were relaxed once beforehand in VASP's r²SCAN+rVV10, and PET-MAD ranked their faces.", "check_against_measurements": {"summary": "The valence offsets were compared with published measurements on 103 pairs, whatever face was measured, and the conduction offsets on 40, many of them derived from measured gaps. They were 0.91 and 0.93 eV off (root mean square). Half of the valence offsets were within 0.38 eV, but 19 missed by over 1 eV, and the worst by 3.9 eV. Sorted afterwards, those with a face that is said to be made neutral by a partly filled plane, or with a warning of a field, did no better than predicting no change, and those with a gap of over 6 eV were about 1.2 eV off. The work and the dipole are unchecked. About a fifth of the library was added after this comparison: most of its magnets, ordered alloys and semimetals, every crystal of over 24 atoms, and those with Pr, Nd or a noble gas.", "properties": {"valence offset": {"bar": "missed, with a mean error in a change of 0.92 eV, against a bar of 0.35 and 1.76 for predicting no change", "least_change_taken_as_resolved": "0.95 eV"}, "conduction offset": {"bar": "missed, with a mean error in a change of 0.70 eV, against a bar of 0.35 and 1.42 for predicting no change", "least_change_taken_as_resolved": "0.95 eV"}}}, "no_result": "The band edges of bulk AgBiS₂ couldn't be calculated, so no DFT was run on the interface. The electrons did not reach self-consistency.", "run_times": ["structure search with the learned potential PET-MAD and D3 (78 atoms): 159 s on 16 vCPUs (AMD EPYC).", "r²SCAN+rVV10 potentials and edges of a bulk crystal in our DFT code, 2 runs (5 to 12 atoms): 5 to 6 s each on 16 vCPUs (AMD EPYC).", "HSE06 band edges of a bulk crystal in our DFT code, 2 runs (5 to 12 atoms): 7 to 21 s each on 16 vCPUs (AMD EPYC, Intel Xeon)."]}